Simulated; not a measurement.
{"formula": "Nb2Pt3S8", "space_group": "Pbam", "property": "effective masses", "method": {"name": "r²SCAN without spin–orbit coupling or phonons, as the bare bands' conductivity masses, averaged over each edge's carriers at 300 K", "program": "The DFT code and BoltzTraP2 26.3.1", "known_error": "In our tests against HSE06 with spin–orbit coupling, r²SCAN's mean masses were 8% off for the electrons of 12 semiconductors and 13% off for the holes of nine, which were mostly too light."}, "notes": ["A carrier's mass is the harmonic mean over directions.", "The distance to the next band is the least at one k-point, among the states within 0.1 eV of the edge.", "Spin–orbit coupling on its heavy atoms can change the masses markedly.", "Coordinates of k are in the reciprocal axes of the conventional cell."], "structure": {"cell": {"a": 10.62, "b": 14.566, "c": 3.471}, "sites": [["Pt", "2a", 0, 0, 0], ["Pt", "4g", 0.1421, 0.2741, 0], ["Nb", "4h", 0.197, 0.8761, 0.5], ["S", "4g", 0.0301, 0.8419, 0], ["S", "4g", 0.2201, 0.999, 0], ["S", "4h", 0.0716, 0.371, 0.5], ["S", "4h", 0.2362, 0.7098, 0.5]], "relaxed_in": "r²SCAN", "starting_structure": "a guess, made by putting other elements into another crystal's structure, and relaxing or resizing it with learned potentials"}, "values": {"electron_mass_mₑ": 0.59, "electron_masses_by_direction_mₑ": {"along c": 0.22, "along b": 3.2, "along a": 5.5}, "electron_density_of_states_mass_mₑ": 1.2, "effective_density_of_conduction_states_at_300_K_per_cm3": 3.4e+19, "conduction_bottom_at": "zone-boundary point k = (0, 0, 0.5)", "distance_to_the_next_conduction_band_eV": 0.0, "hole_mass_mₑ": 1.3, "hole_masses_by_direction_mₑ": {"along c": 0.92, "along a": 1.3, "along b": 2.4}, "hole_density_of_states_mass_mₑ": 2.0, "effective_density_of_valence_states_at_300_K_per_cm3": 7.3e+19, "valence_top_at": "near k = (0.11, 0, 0)", "distance_to_the_next_valence_band_eV": 0.0}, "ground_state": {"method": "r²SCAN", "program": "dft", "energy_above_hull_meV_per_atom": 0, "magnetic_order": "none"}, "notes_on_the_results": {"notes": ["The remaining notes are on the crystal's structure and ground state.", "At its size, the gap in r²SCAN is typically 20 to 40% too narrow, by our tests, and can be under half the real one."]}, "run_times": {"this_property": ["r²SCAN single point with band energies, 7 runs (26 atoms, 60 k-points): from 11 s (bands at 1 k-point) to 59 s (bands at 320 k-points) on 16 vCPUs (AMD EPYC), summing to 4.7 min.", "BoltzTraP2, band interpolation and Boltzmann transport (26 atoms, 8 bands, 644 irreducible k-points): 15 s on 4 vCPUs (AMD EPYC).", "Together these used 77 vCPU-minutes."]}}